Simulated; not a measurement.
{"material": "amorphous Si₄₈Y₄₁La₁₁ oxynitride with 17% N", "family": "silicate, aluminate and oxynitride glasses", "design": {"Al": 0, "Mg": 0, "Sr": 0, "La": 11, "Y": 41, "Sc": 0, "Ta": 0, "Ti": 0, "nitrogen": 17}, "nominal_atomic_percent": {"Si": 18.43, "Y": 15.75, "La": 4.22, "O": 51.12, "N": 10.47}, "method": "One small cell of this glass, which a learned potential quenched from the melt. r²SCAN in the DFT code relaxed the atoms without spin, in a cell whose volume the potential had set, and HSE06 was run on the result. A gap lies between a cell's highest filled and lowest empty levels at Γ, so tail and defect states count. The formation energy is from the elements' crystals and O₂ and N₂ molecules, with no correction. The quench is many orders of magnitude faster than any real melt's, and the glass has no hydrogen or pores, so a deposited film may be denser or lighter. This composition may crystallise, unmix or lose nitrogen when it is really melted.", "check_against_measurements": "None of these values has been checked against measurements.", "atoms_in_the_cell": {"La": 4, "N": 9, "O": 42, "Si": 15, "Y": 13}, "shows_crystalline_order": false, "formation_energy_ev_per_atom": -3.046, "r2scan_gap_ev": 3.752, "hse06_gap_ev": 4.734, "relaxation": {"converged": true, "steps": 16, "energy_change_ev": -0.213, "largest_force_left_ev_per_angstrom": 0.04}, "structure_from_the_learned_potential": {"cubic_cell_side_angstrom": 10.422, "positions_angstrom": {"La": [[4.372, 3.497, 5.29], [7.865, 0.459, 6.054], [5.603, 8.769, 8.848], [10.248, 9.244, 2.273]], "N": [[10.296, 1.621, 1.86], [8.429, 5.22, 4.967], [10.25, 4.952, 2.906], [8.994, 2.458, 4.27], [5.068, 4.448, 1.489], [3.071, 7.252, 7.263], [3.161, 10.104, 6.934], [0.887, 4.874, 5.444], [1.15, 7.164, 9.546]], "O": [[3.623, 6.239, 9.676], [7.015, 10.279, 10.224], [9.559, 9.366, 10.409], [0.039, 7.204, 4.479], [4.67, 4.894, 7.311], [0.177, 3.087, 7.379], [7.937, 0.424, 2.77], [8.669, 9.99, 8.083], [9.776, 5.493, 7.818], [1.132, 1.379, 9.667], [4.812, 2.055, 10.119], [9.921, 9.835, 4.664], [2.901, 4.173, 3.289], [5.871, 0.221, 7.477], [7.972, 8.301, 2.796], [4.047, 1.987, 2.375], [0.841, 8.643, 6.668], [2.711, 8.521, 4.785], [7.78, 2.732, 1.754], [2.319, 9.969, 1.986], [2.629, 3.509, 0.71], [8.767, 8.045, 6.258], [6.291, 6.226, 3.111], [3.819, 2.17, 7.388], [5.73, 7.312, 6.759], [6.016, 6.78, 0.57], [10.18, 3.626, 10.286], [3.893, 6.918, 2.213], [5.534, 9.958, 2.484], [8.954, 1.552, 9.793], [7.626, 7.345, 9.091], [4.928, 1.109, 5.263], [2.14, 1.724, 5.003], [1.186, 7.314, 1.993], [6.506, 3.556, 4.388], [4.156, 5.977, 5.073], [6.688, 9.359, 4.724], [1.938, 4.931, 8.038], [7.772, 2.928, 6.664], [6.841, 4.757, 9.394], [3.86, 9.604, 10.06], [8.555, 5.819, 0.656]], "Si": [[8.801, 1.85, 2.696], [8.527, 10.367, 9.657], [6.97, 9.514, 3.121], [2.359, 6.432, 8.644], [10.104, 8.471, 5.475], [7.275, 6.164, 10.122], [4.419, 6.351, 6.637], [7.957, 3.551, 5.156], [10.362, 2.045, 0.179], [3.689, 3.587, 1.951], [0.59, 4.663, 7.105], [5.238, 6.084, 1.882], [10.04, 5.527, 4.49], [4.486, 0.743, 6.816], [2.529, 8.649, 6.414]], "Y": [[2.349, 6.455, 3.806], [0.903, 3.001, 3.759], [9.676, 7.836, 8.456], [7.847, 4.764, 2.582], [2.968, 1.052, 0.405], [3.526, 0.081, 3.803], [8.645, 3.674, 8.577], [1.716, 1.515, 7.244], [0.374, 5.531, 0.799], [2.781, 8.038, 0.669], [4.563, 4.12, 9.452], [6.104, 1.36, 1.199], [7.046, 7.141, 5.012]]}}, "structure_relaxed_by_dft": {"cubic_cell_side_angstrom": 10.422, "positions_angstrom": {"La": [[4.439, 3.487, 5.32], [7.664, 0.351, 5.93], [5.646, 8.781, 8.969], [10.193, 9.158, 2.209]], "N": [[10.19, 1.546, 1.804], [8.499, 5.184, 5.002], [10.355, 4.964, 2.956], [9.063, 2.541, 4.179], [4.922, 4.462, 1.467], [3.005, 7.2, 7.207], [3.118, 10.065, 6.93], [1.012, 4.994, 5.495], [1.178, 7.195, 9.584]], "O": [[3.678, 6.311, 9.653], [7.021, 10.372, 10.25], [9.578, 9.439, 10.289], [10.41, 7.223, 4.454], [4.678, 4.904, 7.321], [0.242, 3.12, 7.328], [7.763, 0.504, 2.953], [8.55, 10.018, 8.014], [9.838, 5.511, 7.825], [1.117, 1.407, 9.679], [4.682, 2.207, 10.14], [9.835, 9.814, 4.653], [3.029, 4.207, 3.497], [5.809, 0.204, 7.521], [7.947, 8.441, 2.365], [3.993, 1.992, 2.394], [0.783, 8.639, 6.646], [2.675, 8.519, 4.776], [7.725, 2.721, 1.737], [2.269, 9.984, 1.973], [2.229, 3.517, 1.187], [8.698, 8.012, 6.263], [6.412, 6.157, 3.077], [3.751, 2.117, 7.295], [5.728, 7.332, 6.951], [6.044, 6.71, 0.561], [10.138, 3.63, 10.288], [3.985, 6.954, 2.266], [5.462, 9.975, 2.41], [8.944, 1.589, 9.678], [7.702, 7.353, 9.149], [4.974, 1.017, 5.27], [2.113, 1.662, 4.882], [1.267, 7.27, 2.038], [6.555, 3.539, 4.427], [4.414, 6.089, 5.082], [6.664, 9.096, 4.56], [1.967, 4.924, 8.157], [7.832, 2.833, 6.638], [6.97, 4.766, 9.437], [3.877, 9.647, 10.083], [8.649, 5.861, 0.734]], "Si": [[8.735, 1.818, 2.683], [8.497, 10.42, 9.586], [6.904, 9.47, 2.986], [2.368, 6.461, 8.666], [10.021, 8.454, 5.466], [7.389, 6.179, 10.188], [4.437, 6.382, 6.682], [8.021, 3.516, 5.157], [10.311, 2.041, 0.146], [3.608, 3.6, 2.07], [0.681, 4.694, 7.131], [5.284, 6.06, 1.91], [10.118, 5.528, 4.546], [4.443, 0.683, 6.803], [2.478, 8.624, 6.403]], "Y": [[2.418, 6.46, 3.853], [0.948, 2.972, 3.51], [9.71, 7.872, 8.467], [8.019, 4.722, 2.61], [2.908, 1.042, 0.391], [3.471, 0.08, 3.778], [8.73, 3.677, 8.501], [1.665, 1.462, 7.05], [0.507, 5.469, 0.818], [2.818, 8.062, 0.722], [4.741, 4.268, 9.489], [6.018, 1.438, 1.21], [6.916, 6.967, 5.121]]}}, "run_times": ["a learned potential's quench at 7 K/ps in LAMMPS, 4 melts to a run, 4 runs (401 atoms): 3,026 to 5,738 s each on 4 vCPUs (AMD EPYC, Intel Xeon).", "a learned potential's quench of 6 small cells in LAMMPS (81 atoms): 367 s on 4 vCPUs (AMD EPYC).", "r²SCAN relaxation, 6 runs (81 to 83 atoms): 29 to 76 s each on 16 vCPUs (AMD EPYC).", "r²SCAN single point, 6 runs (81 to 83 atoms): 6 to 9 s each on 16 vCPUs (AMD EPYC).", "HSE06 single point, 6 runs (81 to 83 atoms): 13 to 23 s each on 16 vCPUs (AMD EPYC, Intel Xeon)."]}